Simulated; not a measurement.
{"property": "segregation of a dopant, solute or vacancy to a planar fault", "host": "Mo", "host_structure": "bcc", "fault": "top of the slip by 1/2[1 1 -1] on (1 1 2)", "guest": "W on a site of Mo", "series": ["Guests on sites of Mo at the top of the slip by 1/2[1 1 -1] on (1 1 2) in bcc Mo"], "definition": "A segregation energy is that of the cell with the guest at a site, less that with it at the reference, 11.0 Å from the fault's middle. A negative one means that the fault binds the guest. The crystal has slipped by 0.43 of the vector, where its energy is highest, so a negative one lowers the barrier to slip.", "method": "r²SCAN, with plane waves and PAW, in a fixed periodic cell of 102 sites, in which the faults lie 22 Å apart and the guest 8.9 Å from its images. The learned potential PET-MAD, which knows no charge, relaxed 15 starts, with the guest or its neighbours pushed off each site. r²SCAN relaxed every atom, from each ideal site, keeping each start's symmetry, with each atomic plane's centre held sideways. The plane waves faded out smoothly about a cutoff of 450 eV, with Gaussian smearing of 0.2 eV, and energies are taken to zero width. It was relaxed on 4×4×1 k-points, and its energy is on 7×7×2. The DFT code's search for lower electronic states ran on each final structure, on the coarser mesh, and included magnetic ones. PBEsol and RPBE repeated the main sites as single points on r²SCAN's structures, at 330 and 330 eV. The structures were scaled by 0.993 for PBEsol and 1.008 for RPBE, which brings the pure host to that functional's own volume. There is no spin–orbit coupling, and no vibration or temperature. Neighbours are listed out to 3.33 Å, or to 1.22 times the nearest one's distance if that is more.", "known_errors": "These segregation energies haven't been checked against measurements. Wider or longer cells, or denser k-meshes, moved the energies of ten substitutional solutes in nonmagnetic elemental metals by 0.005 eV (5%) on average, and at most by 0.02. Larger cells weren't tried in compounds. A search with three times the starts and no symmetry changed one of 13 cases drawn at random, none of them an interstitial, by over 0.01 eV. That was Ni in TiN, by 0.06, which can leave its site in several directions. A metal's expansion is an estimate, corrected by the finer mesh's stress and a guessed stiffness, and can differ by 0.05 Å from its relaxed structure's.", "segregation_energy_on_the_site_nearest_the_fault's_middle_eV": {"r2SCAN": 0.094, "PBEsol": 0.083, "RPBE": 0.085}, "agreement": "The methods agree on the sign. They span 0.011, or 13% of their mean size.", "lowest_site_near_the_fault": {"height_ang": -3.32, "segregation_energy_eV": {"r2SCAN": 0.023, "PBEsol": 0.021, "RPBE": 0.021}}, "sites": [{"height_ang": -0.75, "segregation_energy_eV": {"r2SCAN": 0.094, "PBEsol": 0.083, "RPBE": 0.085}, "r2SCAN": {"without_the_guest": {"neighbours_ang": "2 Mo at 2.701, 3 Mo at 2.724, 2 Mo at 2.729, 1 Mo at 2.857, 3 Mo at 3.147", "bader_charge_e": -0.03}, "neighbours_ang": "2 Mo at 2.705, 5 Mo at 2.727, 1 Mo at 2.851, 3 Mo at 3.146", "move_off_the_site_ang": 0.0, "bader_charge_e": -0.17, "segregation_on_the_coarser_mesh_eV": 0.094}}, {"height_ang": -2.03, "segregation_energy_eV": {"r2SCAN": 0.041, "PBEsol": 0.036, "RPBE": 0.037}, "r2SCAN": {"without_the_guest": {"neighbours_ang": "1 Mo at 2.715, 4 Mo at 2.727, 2 Mo at 2.730, 1 Mo at 2.857, 1 Mo at 3.139, 4 Mo at 3.150", "bader_charge_e": 0.02}, "neighbours_ang": "3 Mo at 2.725, 4 Mo at 2.732, 1 Mo at 2.855, 3 Mo at 3.142, 2 Mo at 3.153", "move_off_the_site_ang": 0.0, "bader_charge_e": -0.14, "segregation_on_the_coarser_mesh_eV": 0.038}}, {"height_ang": -3.32, "segregation_energy_eV": {"r2SCAN": 0.023, "PBEsol": 0.021, "RPBE": 0.021}, "r2SCAN": {"without_the_guest": {"neighbours_ang": "1 Mo at 2.715, 3 Mo at 2.722, 4 Mo at 2.730, 1 Mo at 3.139, 3 Mo at 3.145, 2 Mo at 3.152", "bader_charge_e": 0.01}, "neighbours_ang": "1 Mo at 2.718, 2 Mo at 2.724, 5 Mo at 2.731, 1 Mo at 3.138, 3 Mo at 3.144, 2 Mo at 3.150", "move_off_the_site_ang": 0.0, "bader_charge_e": -0.16, "segregation_on_the_coarser_mesh_eV": 0.02}}, {"height_ang": -9.74, "segregation_energy_eV": {"r2SCAN": -0.004}, "r2SCAN": {"without_the_guest": {"neighbours_ang": "7 Mo at 2.728, 1 Mo at 2.732, 5 Mo at 3.150, 1 Mo at 3.154", "bader_charge_e": 0.0}, "neighbours_ang": "7 Mo at 2.730, 1 Mo at 2.733, 6 Mo at 3.150", "move_off_the_site_ang": 0.0, "bader_charge_e": -0.18, "segregation_on_the_coarser_mesh_eV": -0.006}}, {"height_ang": -11.03, "role": "the reference", "stands_at_eV": 0.0, "r2SCAN": {"without_the_guest": {"neighbours_ang": "8 Mo at 2.729, 6 Mo at 3.150", "bader_charge_e": 0.0}, "neighbours_ang": "8 Mo at 2.730, 6 Mo at 3.150", "move_off_the_site_ang": 0.0, "bader_charge_e": -0.18}}], "relaxation_volume_at_the_reference_from_the_cell's_pressure_r2SCAN_ang3": 0.3, "clean_fault_r2SCAN": {"energy_mJ_per_m2": 1591, "expansion_along_the_normal_ang": 0.18, "volume_for_each_site_ang3": 15.77}, "perfect_crystal_r2SCAN": {"space_group": "Im-3m (229)", "unstrained_cell_to_which_the_indices_refer": {"a_ang": 3.151, "b_ang": 3.151, "c_ang": 3.151, "alpha": 90.0, "beta": 90.0, "gamma": 90.0}, "bulk_modulus_at_fixed_shape_and_sites_GPa": 272}, "structures_r2SCAN": {"about": "The atoms are those nearest the guest, in Å from it, with z along the fault's normal.", "cell_ang": [[0.0, -8.912, 0.0], [8.186, 4.456, 0.0], [0.646, -2.228, 22.051]], "at_a_height_of_-0.75_ang": ["W 0.000 0.000 0.000", "Mo -0.268 2.232 1.504", "Mo -0.268 -2.232 1.504", "Mo 0.908 0.000 -2.571", "Mo -0.912 2.227 -1.283", "Mo 2.727 0.000 0.005", "Mo -0.912 -2.227 -1.282", "Mo -2.728 0.000 0.005", "Mo 0.642 0.000 2.778", "Mo 1.815 2.228 -1.277", "Mo 1.816 -2.227 -1.277", "Mo -1.822 0.000 -2.567", "Mo -2.087 0.000 2.787", "Mo 2.467 -2.228 1.506", "Mo 2.467 2.229 1.505", "Mo -2.999 2.231 1.506", "Mo -3.000 -2.231 1.506", "Mo 3.373 0.000 2.789", "Mo -0.003 2.229 -3.841", "Mo -0.003 -2.229 -3.841", "Mo 3.636 0.000 -2.568", "Mo -3.641 -2.227 -1.278", "Mo -0.008 -4.456 0.001", "Mo -3.641 2.227 -1.279", "Mo -1.177 2.228 4.075", "Mo -1.177 -2.227 4.075", "Mo 1.553 2.229 4.074", "Mo 1.552 -2.229 4.074"], "at_the_reference": ["W 0.000 0.000 0.000", "Mo 0.909 2.229 1.286", "Mo -0.909 -2.229 -1.286", "Mo 0.909 -2.229 1.286", "Mo 0.910 0.000 -2.574", "Mo -0.910 0.000 2.574", "Mo -0.909 2.229 -1.286", "Mo 2.731 0.000 0.000", "Mo -2.731 0.000 0.000", "Mo 1.819 0.000 2.571", "Mo -1.819 0.000 -2.571", "Mo 1.819 -2.227 -1.285", "Mo -1.819 2.227 1.285", "Mo 1.819 2.227 -1.284", "Mo -1.819 -2.227 1.284", "Mo 3.638 -2.229 1.285", "Mo -3.638 2.229 -1.285", "Mo 0.000 -4.456 0.000", "Mo 3.639 2.229 1.285", "Mo -3.639 -2.229 -1.285", "Mo -3.639 0.000 2.573", "Mo 3.639 0.000 -2.573", "Mo 0.000 -2.229 -3.861", "Mo 0.000 2.229 3.861", "Mo 0.000 2.229 -3.862", "Mo 0.000 -2.229 3.862"]}, "run_times": ["r²SCAN relaxation of the perfect crystal, in the DFT code (1 atoms): 13 s on 8 vCPUs (AMD EPYC).", "r²SCAN single points of the perfect crystal, in the DFT code, in which at least one calculation stopped for want of memory (17 atoms): 650 s on 8 vCPUs (AMD EPYC).", "r²SCAN relaxations and single points along a slip, in the DFT code, 2 runs (17 atoms): 301 to 2,166 s each on 16 vCPUs (AMD EPYC).", "a search of a guest's sites and forms on the learned potential PET-MAD (102 atoms): 43 s on 16 vCPUs (AMD EPYC).", "r²SCAN runs of the wide cell without a guest, in the DFT code, 2 runs (102 atoms): 106 to 820 s each on 16 vCPUs (AMD EPYC).", "r²SCAN relaxation and single point of a guest at one site, in the DFT code, 5 runs (102 atoms): 1,098 to 1,721 s each on 16 vCPUs (AMD EPYC, Intel Xeon 6975P-C).", "PBEsol search for the perfect crystal's volume, in the DFT code (1 atoms): 5 s on 8 vCPUs (AMD EPYC).", "PBEsol single points on r²SCAN's structures, in the DFT code, 4 runs (102 atoms): 470 to 742 s each on 16 vCPUs (AMD EPYC, Intel Xeon, Intel Xeon 6975P-C).", "RPBE search for the perfect crystal's volume, in the DFT code (1 atoms): 6 s on 8 vCPUs (AMD EPYC).", "RPBE single points on r²SCAN's structures, in the DFT code, 4 runs (102 atoms): 479 to 841 s each on 16 vCPUs (AMD EPYC, Intel Xeon, Intel Xeon 6975P-C)."]}